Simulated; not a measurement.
{"series": "The wires of TaSi2 (C40) along [2-1-10]", "what_changes": "the diameter, and with it the cross-section's shape and any surplus element", "about": "These values are gathered from the members' own records, and the series may have further members that aren't given here. A pair of members is compared in the methods that have both. The methods disagree on it if two put it in opposite orders, each by more than any stated margin, and it's otherwise too close to tell if one is within that margin. Signs are counted likewise. A percentage is null where the mean size is within the margin. Agreement between methods doesn't show that they're right.", "quantities": [{"quantity": "the ballistic conductance per area along [2-1-10], in 1/(fΩ m²)", "methods_and_checks": [{"for": ["0.48 nm, of Ta2Si4", "0.59 nm, of Ta3Si6", "0.83 nm, of Ta6Si12", "1.07 nm, of Ta10Si20"], "about": "Plane-wave DFT in VASP, for perfect, free-standing cuts through the crystal, relaxed in r²SCAN in their shortest repeat, and scaled to each other method's lattice. PBEsol+SOC has spin–orbit coupling. Sizes are nominal. The ballistic conductance counts the open channels at 300 K, and isn't a resistivity. It hasn't been checked against measurements."}, {"for": ["1.18 nm, of Ta12Si24"], "about": "Plane-wave DFT in VASP, for perfect, free-standing cuts through the crystal, relaxed in r²SCAN in their shortest repeat, and scaled to each other method's lattice. Sizes are nominal. The ballistic conductance counts the open channels at 300 K, and isn't a resistivity. It hasn't been checked against measurements."}], "members": [{"member": "0.48 nm, of Ta2Si4", "note": "An atom moved by 0.6 Å from the ideal cut, so this has partly rebuilt itself, and may no longer have the named faces or the crystal's packing. In r²SCAN, PBEsol, RPBE and PBEsol+SOC it has a gap, so only thermal carriers conduct, and their number is very unsure, as these functionals usually underestimate gaps. The work function is then counted from within that gap.", "r²SCAN": 0.0445, "PBEsol": 0.335, "RPBE": 0.188, "PBEsol+SOC": 0.303}, {"member": "0.59 nm, of Ta3Si6", "note": "An atom moved by 1.1 Å from the ideal cut, so this has partly rebuilt itself, and may no longer have the named faces or the crystal's packing. In r²SCAN and PBEsol+SOC the conductance changes by over half within 0.1 eV of the chemical potential, so a small error in the levels would move it much.", "r²SCAN": 0.297, "PBEsol": 0.29, "RPBE": 0.285, "PBEsol+SOC": 0.296}, {"member": "0.83 nm, of Ta6Si12", "note": "An atom moved by 1.0 Å from the ideal cut, so this has partly rebuilt itself, and may no longer have the named faces or the crystal's packing. In PBEsol+SOC the conductance changes by over half within 0.1 eV of the chemical potential, so a small error in the levels would move it much.", "r²SCAN": 0.478, "PBEsol": 0.463, "RPBE": 0.466, "PBEsol+SOC": 0.398}, {"member": "1.07 nm, of Ta10Si20", "note": "An atom moved by 0.8 Å from the ideal cut, so this has partly rebuilt itself, and may no longer have the named faces or the crystal's packing. It has moments in r²SCAN, unlike the bulk in these runs. r²SCAN tends to overestimate a metal's moments, so they may be too large or spurious. The methods differ by over half on the largest moment, which is part of their spread.", "r²SCAN": 0.255, "PBEsol": 0.238, "RPBE": 0.226, "PBEsol+SOC": 0.215}, {"member": "1.18 nm, of Ta12Si24", "note": "An atom moved by 0.8 Å from the ideal cut, so this has partly rebuilt itself, and may no longer have the named faces or the crystal's packing. It has moments in r²SCAN, unlike the bulk in these runs. r²SCAN tends to overestimate a metal's moments, so they may be too large or spurious.", "r²SCAN": 0.198, "PBEsol": 0.203, "RPBE": 0.203}], "agreement": {"margin": 0.01, "all methods": {"on_each_member's_sign": {"agree": 5, "disagree": 0}, "on_each_pair's_order": {"agree": 7, "disagree": 3}}, "PBEsol against r²SCAN": {"on_each_member's_sign": {"agree": 5, "disagree": 0}, "on_each_pair's_order": {"agree": 7, "disagree": 3}, "mean_difference": 0.0513, "mean_absolute_difference_as_percent_of_the_mean_size": 26.3, "mean_absolute_difference_in_changes_between_members_as_percent_of_their_mean_size": 65.7}, "RPBE against r²SCAN": {"on_each_member's_sign": {"agree": 5, "disagree": 0}, "on_each_pair's_order": {"agree": 10, "disagree": 0}, "mean_difference": 0.0191, "mean_absolute_difference_as_percent_of_the_mean_size": 15.8, "mean_absolute_difference_in_changes_between_members_as_percent_of_their_mean_size": 37.5}, "PBEsol+SOC against r²SCAN": {"on_each_member's_sign": {"agree": 4, "disagree": 0}, "on_each_pair's_order": {"agree": 4, "disagree": 1, "too_close_to_tell": 1}, "mean_difference": 0.0344, "mean_absolute_difference_as_percent_of_the_mean_size": 35.3, "mean_absolute_difference_in_changes_between_members_as_percent_of_their_mean_size": 78.5}}}, {"quantity": "the excess energy over the bulk and any surplus element, for the nominal surface, in J/m²", "methods_and_checks": [{"for": ["0.48 nm, of Ta2Si4", "0.59 nm, of Ta3Si6", "0.83 nm, of Ta6Si12", "1.07 nm, of Ta10Si20"], "about": "Plane-wave DFT in VASP, for perfect, free-standing cuts through the crystal, relaxed in r²SCAN in their shortest repeat, and scaled to each other method's lattice. PBEsol+SOC has spin–orbit coupling. Sizes are nominal. The ballistic conductance counts the open channels at 300 K, and isn't a resistivity. It hasn't been checked against measurements."}, {"for": ["1.18 nm, of Ta12Si24"], "about": "Plane-wave DFT in VASP, for perfect, free-standing cuts through the crystal, relaxed in r²SCAN in their shortest repeat, and scaled to each other method's lattice. Sizes are nominal. The ballistic conductance counts the open channels at 300 K, and isn't a resistivity. It hasn't been checked against measurements."}], "members": [{"member": "0.48 nm, of Ta2Si4", "note": "An atom moved by 0.6 Å from the ideal cut, so this has partly rebuilt itself, and may no longer have the named faces or the crystal's packing. In r²SCAN, PBEsol, RPBE and PBEsol+SOC it has a gap, so only thermal carriers conduct, and their number is very unsure, as these functionals usually underestimate gaps. The work function is then counted from within that gap.", "r²SCAN": 1.97, "PBEsol": 2.19, "RPBE": 1.71}, {"member": "0.59 nm, of Ta3Si6", "note": "An atom moved by 1.1 Å from the ideal cut, so this has partly rebuilt itself, and may no longer have the named faces or the crystal's packing. In r²SCAN and PBEsol+SOC the conductance changes by over half within 0.1 eV of the chemical potential, so a small error in the levels would move it much.", "r²SCAN": 2.13, "PBEsol": 2.35, "RPBE": 1.86}, {"member": "0.83 nm, of Ta6Si12", "note": "An atom moved by 1.0 Å from the ideal cut, so this has partly rebuilt itself, and may no longer have the named faces or the crystal's packing. In PBEsol+SOC the conductance changes by over half within 0.1 eV of the chemical potential, so a small error in the levels would move it much.", "r²SCAN": 2.07, "PBEsol": 2.3, "RPBE": 1.82}, {"member": "1.07 nm, of Ta10Si20", "note": "An atom moved by 0.8 Å from the ideal cut, so this has partly rebuilt itself, and may no longer have the named faces or the crystal's packing. It has moments in r²SCAN, unlike the bulk in these runs. r²SCAN tends to overestimate a metal's moments, so they may be too large or spurious. The methods differ by over half on the largest moment, which is part of their spread.", "r²SCAN": 2.43, "PBEsol": 2.62, "RPBE": 2.13}, {"member": "1.18 nm, of Ta12Si24", "note": "An atom moved by 0.8 Å from the ideal cut, so this has partly rebuilt itself, and may no longer have the named faces or the crystal's packing. It has moments in r²SCAN, unlike the bulk in these runs. r²SCAN tends to overestimate a metal's moments, so they may be too large or spurious.", "r²SCAN": 2.42, "PBEsol": 2.63, "RPBE": 2.13}], "agreement": {"margin": 0.03, "all methods": {"on_each_member's_sign": {"agree": 5, "disagree": 0}, "on_each_pair's_order": {"agree": 9, "disagree": 0, "too_close_to_tell": 1}}, "PBEsol against r²SCAN": {"on_each_member's_sign": {"agree": 5, "disagree": 0}, "on_each_pair's_order": {"agree": 9, "disagree": 0, "too_close_to_tell": 1}, "mean_difference": 0.214, "mean_absolute_difference_as_percent_of_the_mean_size": 9.7, "mean_absolute_difference_in_changes_between_members_as_percent_of_their_mean_size": 7.1}, "RPBE against r²SCAN": {"on_each_member's_sign": {"agree": 5, "disagree": 0}, "on_each_pair's_order": {"agree": 9, "disagree": 0, "too_close_to_tell": 1}, "mean_difference": -0.274, "mean_absolute_difference_as_percent_of_the_mean_size": 12.4, "mean_absolute_difference_in_changes_between_members_as_percent_of_their_mean_size": 10.2}}}]}